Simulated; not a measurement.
{"series": "Wet etching by F⁻ with NH₄⁺, with 3 further water molecules: MH with three M′H₃ groups, one of which leaves", "what_changes": "the elements M and M′", "about": "These values are gathered from the members' own records, and the series may have further members that aren't given here. A pair of members is compared in the methods that have both. The methods disagree on it if two put it in opposite orders, each by more than any stated margin, and it's otherwise too close to tell if one is within that margin. Signs are counted likewise. A percentage is null where the mean size is within the margin. Agreement between methods doesn't show that they're right.", "quantities": [{"quantity": "the free-energy barrier at 25 °C, in kJ/mol, as the largest rise from the separate reactants, their complex or an intermediate", "methods_and_checks": ["Each cluster is a free molecule, whose name gives the bond that breaks after a dash, or as atoms 1 and 2 of its SMILES, and one step's rate isn't a film's etch rate. The functionals' values are def2-TZVPD single points by PySCF 2.15.1, in SMD water unless another continuum is named, on B3LYP-D4's structures, which a learned potential proposed, and with B3LYP-D4's vibrations. Any CCSD(T) is Psi4 1.11's DLPNO, with MP2's correction to the basis limit and ωB97M-V's solvation. The separate reactants are the cluster alone, and the etchant with its waters, each at 1 mol/L but for water, which is pure. Every method's barrier is along the path whose top is the lowest found by ωB97M-V, though it may start from a minimum beside that path, and every method's highest free energy is on that same path, which needn't be the lowest by the other methods. These calculations missed their check against measurements. ωB97M-V's barriers are 13 kJ/mol (17%) off on average for molecules in water, and order 49 of 53 clearly different pairs rightly, but its differences are about as far off as the measured ones are large. Against films' etch rates it's 27 kJ/mol (30%) off for Si, Ge and their compounds, and 44 (54%) too low for metals' oxides. It orders only 24 of 35 clear pairs of films rightly, and wrongly makes nitride faster than silica in dilute HF, and Ge slower than Si in H₂O₂.", "The etchant's parts start together, and the cost of bringing them together from a dilute bath is left out."], "members": [{"member": "SiH(SiH₃)₂–SiH₃", "note": "Associative. Its zero leaves out the coming together of F⁻ and NH₄⁺ from a dilute bath, whose free energy is −6 kJ/mol by ωB97M-V at 1 mol/L, from three waters round each.", "ωB97M-V": 130.6, "PBE0-D3(BJ)": 141.7, "r²SCAN-D4": 142.0, "LC-ωPBE-D3(BJ)": 153.2, "ωB97M-V in C-PCM": 124.9}, {"member": "SiH(GeH₃)₂–GeH₃", "note": "Associative. Its zero leaves out the coming together of F⁻ and NH₄⁺ from a dilute bath, whose free energy is −6 kJ/mol by ωB97M-V at 1 mol/L, from three waters round each.", "ωB97M-V": 105.1, "PBE0-D3(BJ)": 113.4, "r²SCAN-D4": 104.9, "LC-ωPBE-D3(BJ)": 122.9, "ωB97M-V in C-PCM": 95.0}, {"member": "GeH(SiH₃)₂–SiH₃", "note": "Direct. Its zero leaves out the coming together of F⁻ and NH₄⁺ from a dilute bath, whose free energy is −6 kJ/mol by ωB97M-V at 1 mol/L, from three waters round each.", "ωB97M-V": 186.6, "PBE0-D3(BJ)": 192.1, "r²SCAN-D4": 193.3, "LC-ωPBE-D3(BJ)": 205.0, "ωB97M-V in C-PCM": 183.1}, {"member": "GeH(GeH₃)₂–GeH₃", "note": "Direct. Its zero leaves out the coming together of F⁻ and NH₄⁺ from a dilute bath, whose free energy is −6 kJ/mol by ωB97M-V at 1 mol/L, from three waters round each. Its record lists a doubt.", "ωB97M-V": 170.3, "PBE0-D3(BJ)": 172.7, "r²SCAN-D4": 161.4, "LC-ωPBE-D3(BJ)": 183.9, "ωB97M-V in C-PCM": 159.8}], "agreement": {"margin": 4.0, "all methods": {"on_each_member's_sign": {"agree": 4, "disagree": 0}, "on_each_pair's_order": {"agree": 6, "disagree": 0}}, "PBE0-D3(BJ) against ωB97M-V": {"on_each_member's_sign": {"agree": 4, "disagree": 0}, "on_each_pair's_order": {"agree": 6, "disagree": 0}, "mean_difference": 6.82, "mean_absolute_difference_as_percent_of_the_mean_size": 4.6, "mean_absolute_difference_in_changes_between_members_as_percent_of_their_mean_size": 10.2}, "r²SCAN-D4 against ωB97M-V": {"on_each_member's_sign": {"agree": 4, "disagree": 0}, "on_each_pair's_order": {"agree": 6, "disagree": 0}, "mean_difference": 2.25, "mean_absolute_difference_as_percent_of_the_mean_size": 4.6, "mean_absolute_difference_in_changes_between_members_as_percent_of_their_mean_size": 23.9}, "LC-ωPBE-D3(BJ) against ωB97M-V": {"on_each_member's_sign": {"agree": 4, "disagree": 0}, "on_each_pair's_order": {"agree": 6, "disagree": 0}, "mean_difference": 18.1, "mean_absolute_difference_as_percent_of_the_mean_size": 12.2, "mean_absolute_difference_in_changes_between_members_as_percent_of_their_mean_size": 9.7}, "ωB97M-V in C-PCM against ωB97M-V": {"on_each_member's_sign": {"agree": 4, "disagree": 0}, "on_each_pair's_order": {"agree": 6, "disagree": 0}, "mean_difference": -7.45, "mean_absolute_difference_as_percent_of_the_mean_size": 5.0, "mean_absolute_difference_in_changes_between_members_as_percent_of_their_mean_size": 8.9}}}, {"quantity": "the path's highest free energy above the separate reactants at 25 °C, in kJ/mol", "methods_and_checks": ["Each cluster is a free molecule, whose name gives the bond that breaks after a dash, or as atoms 1 and 2 of its SMILES, and one step's rate isn't a film's etch rate. The functionals' values are def2-TZVPD single points by PySCF 2.15.1, in SMD water unless another continuum is named, on B3LYP-D4's structures, which a learned potential proposed, and with B3LYP-D4's vibrations. Any CCSD(T) is Psi4 1.11's DLPNO, with MP2's correction to the basis limit and ωB97M-V's solvation. The separate reactants are the cluster alone, and the etchant with its waters, each at 1 mol/L but for water, which is pure. Every method's barrier is along the path whose top is the lowest found by ωB97M-V, though it may start from a minimum beside that path, and every method's highest free energy is on that same path, which needn't be the lowest by the other methods. These calculations missed their check against measurements. ωB97M-V's barriers are 13 kJ/mol (17%) off on average for molecules in water, and order 49 of 53 clearly different pairs rightly, but its differences are about as far off as the measured ones are large. Against films' etch rates it's 27 kJ/mol (30%) off for Si, Ge and their compounds, and 44 (54%) too low for metals' oxides. It orders only 24 of 35 clear pairs of films rightly, and wrongly makes nitride faster than silica in dilute HF, and Ge slower than Si in H₂O₂.", "The etchant's parts start together, and the cost of bringing them together from a dilute bath is left out."], "members": [{"member": "SiH(SiH₃)₂–SiH₃", "ωB97M-V": 130.6, "PBE0-D3(BJ)": 141.7, "r²SCAN-D4": 142.0, "LC-ωPBE-D3(BJ)": 153.2, "ωB97M-V in C-PCM": 124.9}, {"member": "SiH(GeH₃)₂–GeH₃", "ωB97M-V": 105.1, "PBE0-D3(BJ)": 113.4, "r²SCAN-D4": 104.9, "LC-ωPBE-D3(BJ)": 122.9, "ωB97M-V in C-PCM": 95.0}, {"member": "GeH(SiH₃)₂–SiH₃", "ωB97M-V": 186.6, "PBE0-D3(BJ)": 192.1, "r²SCAN-D4": 193.3, "LC-ωPBE-D3(BJ)": 205.0, "ωB97M-V in C-PCM": 183.1}, {"member": "GeH(GeH₃)₂–GeH₃", "ωB97M-V": 170.3, "PBE0-D3(BJ)": 172.7, "r²SCAN-D4": 161.4, "LC-ωPBE-D3(BJ)": 183.9, "ωB97M-V in C-PCM": 159.8}], "agreement": {"margin": 4.0, "all methods": {"on_each_member's_sign": {"agree": 4, "disagree": 0}, "on_each_pair's_order": {"agree": 6, "disagree": 0}}, "PBE0-D3(BJ) against ωB97M-V": {"on_each_member's_sign": {"agree": 4, "disagree": 0}, "on_each_pair's_order": {"agree": 6, "disagree": 0}, "mean_difference": 6.82, "mean_absolute_difference_as_percent_of_the_mean_size": 4.6, "mean_absolute_difference_in_changes_between_members_as_percent_of_their_mean_size": 10.2}, "r²SCAN-D4 against ωB97M-V": {"on_each_member's_sign": {"agree": 4, "disagree": 0}, "on_each_pair's_order": {"agree": 6, "disagree": 0}, "mean_difference": 2.25, "mean_absolute_difference_as_percent_of_the_mean_size": 4.6, "mean_absolute_difference_in_changes_between_members_as_percent_of_their_mean_size": 23.9}, "LC-ωPBE-D3(BJ) against ωB97M-V": {"on_each_member's_sign": {"agree": 4, "disagree": 0}, "on_each_pair's_order": {"agree": 6, "disagree": 0}, "mean_difference": 18.1, "mean_absolute_difference_as_percent_of_the_mean_size": 12.2, "mean_absolute_difference_in_changes_between_members_as_percent_of_their_mean_size": 9.7}, "ωB97M-V in C-PCM against ωB97M-V": {"on_each_member's_sign": {"agree": 4, "disagree": 0}, "on_each_pair's_order": {"agree": 6, "disagree": 0}, "mean_difference": -7.45, "mean_absolute_difference_as_percent_of_the_mean_size": 5.0, "mean_absolute_difference_in_changes_between_members_as_percent_of_their_mean_size": 8.9}}}]}